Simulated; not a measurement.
{"reaction": "ZrF4 + SiH4 → Zr(SiH3)F3 + HF", "what": "Silylation in the gas: the SiH3 of SiH4 takes the place of F on Zr, and that leaves with its H.", "about": "One reaction of two uncharged molecules in the gas. The first is a precursor for atomic layer or chemical vapour deposition, a fragment of one or the product of its earlier exchanges, and the other a co-reactant, etchant, by-product or radical that it may meet. Such reactions run where doses overlap, and are only analogues of those on a surface. The reaction was listed by rule, so the same pair may react faster in another way, and its molecules may never have been made. Each is taken as a monomer, though some, such as BH3 and many of Al's, dimerise. Formulas show which atoms are joined, and no multiple bonds.", "method": {"program": "PySCF 2.15.1, in Gaussian basis sets with density fitting. Elements beyond Kr have scalar-relativistic core potentials, and lighter ones no relativity.", "search": "The learned potential OrbMol-v2 searched each molecule's shapes, conformers and spins. It sought the path from random guesses with the bonds half made, and by drawing the free molecules together, and followed each saddle down on both sides. Isomers of one complex are taken to interconvert freely.", "structures": "The lowest few forms of each molecule and the lowest path's saddles were relaxed in ωB97X-D3(BJ), in def2-TZVP with def2-SVP on C and H. So were that path's intermediates, and the reactants' complex and the deepest one where the potential binds them by over 34 kJ/mol, in one whole spin. That functional also gave the harmonic vibrations (by finite differences), the dipoles, the Mayer bond orders and the Hirshfeld charges, whose free atoms are spherical, spin-restricted Hartree–Fock ones.", "energies": "Single points on those structures in def2-TZVPD, with no counterpoise correction. ωB97M-V is the main method, and each molecule has the spin that is lowest in it. Open shells are unrestricted, and so is a singlet saddle, pair's complex or molecule with a partly filled d shell, where ωB97X-D3(BJ) finds that lower. Those states were tested for stability only in that functional, from which the others start. The d⁰ molecules of Cr, Ru and Os were tested too, unless a doubt says otherwise, but are taken as open shells only where all four functionals prefer that by 8 kJ/mol or more, since exact exchange favours it. Other singlet molecules are restricted and untested. r²SCAN has no exact exchange, and usually puts barriers too low. Spin–orbit coupling is left out, but for the levels of free O, OH and halogen atoms, which are from separate first-order PBE0 runs in our DFT code.", "CCSD(T)": "On restricted Hartree–Fock orbitals with a frozen core, in def2-TZVPP, plus MP2's change on going to def2-QZVPP. It isn't extrapolated to a complete basis. Transition metals' outer s and p shells, and the d shells of Ga to Br and In to I, are correlated in these valence bases with no counterpoise correction, which overbinds their saddles and complexes (by up to 26 kJ/mol, or 39%, in a few tests in MP2).", "thermal_terms": "Ideal gases at 1 bar, of rigid rotors with unscaled harmonic vibrations, each in one conformer. The entropy of modes under about 100 cm⁻¹ is damped by Grimme's formula. All the methods share these terms.", "rates": "Transition-state theory from the free reactants over each saddle, with Eckart's tunnelling. That is in series with their meeting, as hard spheres 5 Å across, and with the products' parting, by detailed balance with such a meeting (or for a single product, with its falling apart at kT/h). They're forward rates, in the limit of high pressure, with any complex in a steady state. An error of 10 kJ/mol changes one eightfold at 300 °C. The shared entropies' error can be tenfold too, and isn't in the spread."}, "known_errors": ["Against measurements on small molecules, ωB97M-V missed three of our five marks. Its reaction enthalpies are off by 7 kJ/mol on average (8%) in 27 cases with no transition metal, which passed, and by 20 (24%) in 14 with one, which missed. Its 16 rates of abstraction are off threefold on average, which passed. Its 12 other rates are off twentyfold, and their changes between like cases by 106%, which missed. The worst are its only two of transition metals: Ti(NMe2)4 with NH3 is ten million times too slow, for no known reason, and Fe(CO)4 with H2, which changes spin, 20,000 times too fast. Its 20 activation energies are off by 7 kJ/mol (42%), which missed. In that order CCSD(T), which lacks that Ti case, is off by 6%, 16%, elevenfold, eightfold and 21%. Four more cases have no calculated rate. Nearly all the rates are of silanes and germanes, and none is of Mo, W, Ru, Rh or Ir, nor of an exchange between centres, a silylation, an addition to an oxo or a transfer of O.", "In 47 random cases with a rate, most of them small, a separate search from other random starts gave one over ten times higher in 1 (2%), by 300,000 times, and over ten times lower in 2.", "DFT refines only the potential's lowest saddle for a stage, unless that fails. "], "molecules": {"ZrF4": {"spin": "singlet", "reacting_bonds": ["Zr–F 1.90 Å, order 0.92"], "charges_e": ["Zr +1.06"], "dipole_D": 0.01, "symmetry_number": 12}, "SiH4": {"spin": "singlet", "reacting_bonds": ["H–Si 1.48 Å, order 0.96"], "dipole_D": 0.0, "symmetry_number": 12}, "Zr(SiH3)F3": {"spin": "singlet", "reacting_bonds": ["Zr–Si 2.72 Å, order 0.92"], "charges_e": ["Zr +0.88"], "dipole_D": 0.42, "symmetry_number": 3}, "HF": {"spin": "singlet", "reacting_bonds": ["H–F 0.93 Å, order 0.97"], "dipole_D": 1.9, "symmetry_number": 1}}, "reaction_enthalpy_at_298_K_kJ_mol": {"ωB97M-V": 227.7, "PW6B95-D3(BJ)": 220.9, "PBE0-D3(BJ)": 211.2, "r²SCAN-D4": 229.7, "CCSD(T)": 223.8, "range": "18.5 kJ/mol, 8% of their mean size", "signs": "agree"}, "of_which_zero_point_kJ_mol": -0.4, "reaction_entropy_at_298_K_J_mol_K": 24.1, "ωB97M-V_reaction_free_energy_at_1_bar_kJ_mol": {"100 °C": 219.2, "200 °C": 217.2, "300 °C": 215.1, "400 °C": 212.9}, "paths": [{"whole_spin": "singlet", "tries": 192, "path": "The lowest found. A lower one may exist.", "stages": [{"saddle_between": "the reactants' complex and the products' complex, by descents in DFT", "imaginary_mode_cm-1": "393i", "enthalpy_over_the_free_reactants_at_298_K_kJ_mol": {"ωB97M-V": 203.9, "PW6B95-D3(BJ)": 199.1, "PBE0-D3(BJ)": 183.8, "r²SCAN-D4": 186.7, "CCSD(T)": 204.3, "range": "20.5 kJ/mol, 10% of their mean size", "signs": "agree"}, "of_which_zero_point_kJ_mol": -0.1, "entropy_at_298_K_J_mol_K": -118.4, "parting": ["Zr–F 2.23 Å, order 0.36", "H–Si 2.00 Å, order 0.24"], "forming": ["Zr–Si 2.86 Å, order 0.66", "H–F 1.06 Å, order 0.60"], "charge_on_the_first_reactants_atoms_e": -0.05, "structure_Å": "Zr 0.00 0.00 0.00; F 0.91 1.03 1.30; F -0.96 1.84 -0.82; F -0.08 -1.73 0.77; F 0.90 -0.29 -1.64; Si -2.83 -0.33 0.18; H -3.95 0.57 -0.21; H -2.95 -0.61 1.63; H -1.76 1.20 -0.53; H -2.98 -1.60 -0.58"}], "lowest_complexes_found": [{"what": "the products' complex", "enthalpy_over_the_free_reactants_at_298_K_kJ_mol": {"ωB97M-V": 186.5, "PW6B95-D3(BJ)": 182.8, "PBE0-D3(BJ)": 172.6, "r²SCAN-D4": 183.8, "range": "13.9 kJ/mol, 8% of their mean size", "signs": "agree"}, "entropy_at_298_K_J_mol_K": -109.3, "parting": ["Zr–F 2.41 Å, order 0.22", "H–Si 2.38 Å, order 0.07"], "forming": ["Zr–Si 2.76 Å, order 0.82", "H–F 0.96 Å, order 0.83"], "charge_on_the_first_reactants_atoms_e": -0.09}]}], "rates": {"°C": [100, 200, 300, 400], "log10_rate_constant_cm3_per_molecule_and_s": {"ωB97M-V": [-41.2, -35.0, -30.9, -28.0], "PW6B95-D3(BJ)": [-40.5, -34.4, -30.5, -27.6], "PBE0-D3(BJ)": [-38.4, -32.8, -29.1, -26.4], "r²SCAN-D4": [-40.3, -33.6, -29.5, -26.7], "CCSD(T)": [-41.2, -35.0, -30.9, -28.0], "range": [2.8, 2.2, 1.8, 1.6]}, "ωB97M-V_log10_chance_per_collision": [-31.8, -25.7, -21.6, -18.8], "ωB97M-V_limited_at_300_°C_by": "a saddle", "ωB97M-V_tunnelling_factor_at_the_highest_saddle": [1.0, 1.0, 1.0, 1.0]}, "run_times": ["search over shapes, conformers and spins, with the learned potential OrbMol-v2, 4 runs (2 to 8 atoms): 12 to 18 s each on 4 vCPUs (AMD EPYC, Intel Xeon).", "ωB97X-D3(BJ) relaxations and vibrations, and single points in four functionals, in PySCF, 2 runs (5 to 8 atoms): 78 to 253 s each on 8 vCPUs (AMD EPYC).", "ωB97X-D3(BJ) relaxations and vibrations, and single points in four functionals, in PySCF, 2 runs (2 to 5 atoms): 10 to 24 s each on 4 vCPUs (AMD EPYC).", "search for a reaction's path, with the learned potential OrbMol-v2, 2 runs (10 atoms): 140 to 304 s each on 16 vCPUs (AMD EPYC, Intel Xeon).", "ωB97X-D3(BJ) saddle search and vibrations, and single points in four functionals, in PySCF (10 atoms): 884 s on 8 vCPUs (AMD EPYC).", "ωB97X-D3(BJ) relaxation of a complex, its vibrations, and single points in four functionals, in PySCF (10 atoms): 388 s on 8 vCPUs (AMD EPYC).", "CCSD(T) in a triple-zeta basis, and MP2 in that and a quadruple-zeta one, in PySCF (10 atoms): 741 s on 16 vCPUs (AMD EPYC).", "CCSD(T) in a triple-zeta basis, and MP2 in that and a quadruple-zeta one, in PySCF, 2 runs (5 to 8 atoms): 151 to 377 s each on 8 vCPUs (AMD EPYC).", "CCSD(T) in a triple-zeta basis, and MP2 in that and a quadruple-zeta one, in PySCF, 2 runs (2 to 5 atoms): 4 to 38 s each on 4 vCPUs (AMD EPYC)."]}